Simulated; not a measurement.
{"material": "I-42d CaGeN₂(110) on P4₁2₁2 TeO₂(110)", "family": "junctions of semiconductors and insulators", "design": {"substrate": "TeO2", "film": "CaGeN2", "fit": 1}, "method": "One abrupt interface between two stoichiometric slabs in vacuum, at 0 K, with the film strained to the substrate. Indices are on the axes of each space group's standard setting. Each crystal was relaxed beforehand in r²SCAN+rVV10 in VASP. The learned potential PET-MAD ranked its faces and endings, and with D3 chose the arrangement, and but for magnetic metals and some other magnets set the film's thinning and inner displacements and each slab's far face, which DFT holds as they are. r²SCAN+rVV10 in our DFT code (PAW, 480 eV, dipole correction) relaxed up to 6 Å on each side of the interface, and the same atoms of each slab alone, for up to three pairs of endings. The values are those of the pair with the highest work of separation less the cost of its two cuts, which is the potential's less what the bare slabs gain in DFT. Band edges are those of the unstrained bulk crystals in HSE06, plus any spin–orbit shift from r²SCAN in VASP, lined up by the atoms' potentials in each slab's middle, and followed to the interface along any field there.", "check_against_measurements": {"summary": "The valence offsets were compared with published measurements on 103 pairs, whatever face was measured, and the conduction offsets on 40, many of them derived from measured gaps. They were 0.91 and 0.93 eV off (root mean square). Half of the valence offsets were within 0.38 eV, but 19 missed by over 1 eV, and the worst by 3.9 eV. Sorted afterwards, those with a face that is said to be made neutral by a partly filled plane, or with a warning of a field, did no better than predicting no change, and those with a gap of over 6 eV were about 1.2 eV off. The work and the dipole are unchecked. About a fifth of the library was added after this comparison: most of its magnets, ordered alloys and semimetals, every crystal of over 24 atoms, and those with Pr, Nd or a noble gas.", "properties": {"valence offset": {"bar": "missed, with a mean error in a change of 0.92 eV, against a bar of 0.35 and 1.76 for predicting no change", "least_change_taken_as_resolved": "0.95 eV"}, "conduction offset": {"bar": "missed, with a mean error in a change of 0.70 eV, against a bar of 0.35 and 1.42 for predicting no change", "least_change_taken_as_resolved": "0.95 eV"}}}, "warnings": ["Nothing tests how far the two crystals would react in time, or whether this interface could be grown. Other faces, endings or oxygen contents can give very different values."], "caution": "Some of these results are doubtful; see the notes after them.", "substrate": {"formula": "TeO2", "space_group": "P4_12_12", "lattice_lengths_A": [4.776, 4.776, 7.6], "face": "(110)", "cells_in_the_ending": 1, "outer_planes_before_relaxing": "O, Te₂ at 0.5 Å, O at 0.8 Å, O₂ at 1.7 Å (the cut goes through a plane of TeO₂, and leaves it partly filled, with O)", "on_the_relaxed_bare_face": "each element's outermost atom lies at a depth of 0.0 Å for O and 0.8 Å for Te", "hse06_gap_eV": 4.13, "r2scan_rvv10_gap_without_spin_orbit_coupling_eV": 3.46, "spin_orbit_coupling_included": true, "bare_ionisation_energy_eV": 6.51, "bare_electron_affinity_eV": 2.39}, "film": {"formula": "CaGeN2", "space_group": "I-42d", "lattice_lengths_A": [5.435, 5.435, 7.067], "face": "(110)", "cells_in_the_ending": 1, "outer_planes_before_relaxing": "N, CaGe at 0.3 Å, N at 0.6 Å, N at 1.9 Å", "on_the_relaxed_bare_face": "each element's outermost atom lies at a depth of 0.0 Å for N, 0.1 Å for Ca and 0.6 Å for Ge", "note": "The lattice lengths are the unstrained crystal's, and the bare levels the strained film's.", "hse06_gap_eV": 4.01, "r2scan_rvv10_gap_without_spin_orbit_coupling_eV": 3.28, "spin_orbit_coupling_included": true, "bare_ionisation_energy_eV": 5.05, "bare_electron_affinity_eV": 1.04}, "fit": "2 cells of CaGeN₂(110) on 1 of TeO₂(110), with [001] along [1-10], in 51.3 Å² and 152 atoms; the film is strained by −1.1% and −4.4% in the plane and +2.6% along its normal", "values": {"valence_offset_eV": 1.59, "conduction_offset_eV": 1.47, "work_of_separation_J_per_m2": 2.02, "shortest_distance_across_A": 1.91, "interface_dipole_eV": 0.13, "alignment": "staggered (type II), with the lower conduction edge in TeO₂ and the higher valence edge in CaGeN₂"}, "standard_errors": {}, "definitions": {"valence_offset_eV": "The film's valence edge less the substrate's.", "conduction_offset_eV": "The film's conduction edge less the substrate's.", "work_of_separation_J_per_m2": "The energy to part the interface into two relaxed slabs, with the film still strained.", "shortest_distance_across_A": "The shortest distance between an atom of the substrate and one of the film.", "interface_dipole_eV": "How far joining raises the film's levels against the substrate's, from where a common vacuum level puts them."}, "search": ["the learned potential PET-MAD, with D3's dispersion, relaxed 64 placings of 2 pairs of endings, and has a work of separation of 1.95 J/m² for this one", "TeO₂ ends, before relaxing and in one cell of its face, in O, Te₂ at 0.5 Å, O at 0.8 Å, O₂ at 1.7 Å (the cut goes through a plane of TeO₂, and leaves it partly filled, with O)", "CaGeN₂ ends, before relaxing and in one cell of its face, in N, CaGe at 0.3 Å, N at 0.6 Å, N at 1.9 Å"], "other_endings": ["in the same DFT with TeO₂ ending in Te₂, O₂ at 0.4 Å, O₂ at 1.3 Å, O₂ at 2.0 Å (the cut goes through a plane of Te₄, and leaves it partly filled, with Te₂), which ranks 0.60 J/m² behind: valence offset +0.57 eV, conduction offset +0.45 eV, dipole −0.46 eV and work of separation 1.35 J/m², with a bare ionisation energy of 6.07 eV for TeO₂ and Ge–O nearest across (its joined cell's furthest atom, of O, moved 2.59 Å; less sure, for a rearranged joined cell and the start of a reaction or of mixing)"], "bonding": "shortest distance across 1.91 Å (Ge–O, the film's atom first); contacts within 1.17 times their covalent radii and 0.7 Å of both atoms' shortest: Ge–O 1.9 per nm² at 1.91 Å, N–Te 3.9 per nm² at 1.94–1.96 Å, Ca–O 13.6 per nm² at 2.25–2.55 Å", "structure": {"cell_A": [[6.754, 0.0, 0.0], [0.0, 7.6, 0.0], [0.0, 0.0, 53.76]], "symbols": "O Te Te O O O O O O O Te Te Te Te O O O O O O O O Te Te Te Te O O O O O O O O Te Te Te Te O O O O O O O O Te Te Te Te O O O O O O O O Te Te Te Te O O O O O O O Te Te O N Ca Ge N N Ca Ge N N Ca Ge N N Ca Ge N N Ca Ge N N Ca Ge N N Ca Ge N N Ca Ge N N Ca Ge N N Ca Ge N N Ca Ge N N Ca Ge N N Ca Ge N N Ca Ge N N Ca Ge N N Ca Ge N N Ca Ge N N Ca Ge N N Ca Ge N N Ca Ge N", "substrate_atoms": 72, "positions_from_the_learned_potential_A": [[5.14, 2.94, 6.57], [3.64, 2.23, 7.27], [6.25, 7.58, 7.38], [4.35, 0.4, 7.57], [0.32, 1.21, 8.49], [6.2, 6.06, 8.44], [2.92, 5.31, 9.28], [3.8, 2.48, 9.18], [1.27, 3.25, 10.05], [5.36, 4.21, 10.3], [3.27, 3.94, 10.43], [0.09, 1.89, 10.57], [6.54, 5.65, 10.52], [3.31, 7.56, 10.7], [5.35, 7.08, 10.93], [1.26, 0.44, 11.0], [3.74, 1.36, 11.92], [2.92, 6.15, 11.91], [6.38, 5.25, 12.62], [0.41, 2.4, 12.58], [4.71, 3.31, 13.54], [2.04, 4.29, 13.54], [0.0, 3.8, 13.79], [3.53, 1.9, 13.95], [3.22, 5.7, 13.95], [0.0, 0.0, 14.1], [2.04, 7.11, 14.35], [4.71, 0.49, 14.35], [0.41, 1.41, 15.28], [6.35, 6.19, 15.28], [2.97, 5.21, 15.99], [3.78, 2.39, 15.99], [1.34, 3.31, 16.92], [5.42, 4.29, 16.92], [3.38, 3.8, 17.17], [0.15, 1.9, 17.32], [6.6, 5.7, 17.32], [3.38, 0.0, 17.48], [5.42, 7.11, 17.73], [1.34, 0.49, 17.73], [3.78, 1.41, 18.66], [2.97, 6.19, 18.66], [6.35, 5.21, 19.36], [0.41, 2.39, 19.36], [4.71, 3.31, 20.29], [2.04, 4.29, 20.29], [0.0, 3.8, 20.55], [3.53, 1.9, 20.7], [3.22, 5.7, 20.7], [0.0, 0.0, 20.85], [2.04, 7.11, 21.11], [4.71, 0.49, 21.11], [0.44, 1.44, 21.94], [6.35, 6.25, 22.23], [2.9, 5.24, 22.72], [3.74, 2.47, 22.77], [1.22, 3.42, 23.85], [5.35, 4.43, 24.03], [3.25, 3.86, 23.96], [6.73, 2.0, 24.22], [6.58, 5.86, 24.16], [3.25, 0.05, 24.27], [5.38, 7.21, 24.74], [1.25, 0.55, 24.52], [3.63, 1.23, 25.7], [2.78, 6.1, 25.23], [6.31, 5.77, 26.9], [6.69, 2.21, 26.11], [1.84, 3.99, 27.23], [0.0, 4.34, 28.04], [3.46, 5.13, 27.22], [2.73, 6.8, 27.85], [2.24, 2.7, 47.19], [0.16, 1.26, 47.05], [6.52, 5.14, 46.55], [5.97, 3.4, 46.45], [4.16, 1.61, 45.07], [1.63, 3.23, 44.89], [5.06, 3.19, 44.82], [4.14, 4.78, 44.59], [5.87, 2.9, 43.18], [0.02, 5.11, 42.85], [6.74, 1.29, 42.9], [2.47, 3.49, 42.58], [4.16, 5.38, 41.23], [5.12, 3.19, 40.92], [1.68, 3.19, 40.92], [4.16, 0.99, 40.61], [2.47, 2.89, 39.26], [0.05, 1.29, 38.95], [6.74, 5.09, 38.95], [5.85, 3.48, 38.64], [4.16, 1.58, 37.29], [1.74, 3.19, 36.98], [5.06, 3.19, 36.98], [4.16, 4.79, 36.67], [5.85, 2.89, 35.32], [0.05, 5.09, 35.01], [6.74, 1.29, 35.01], [2.48, 3.48, 34.69], [4.24, 5.32, 33.42], [5.0, 3.08, 33.07], [1.73, 3.2, 33.0], [3.99, 0.85, 32.75], [2.81, 2.94, 31.37], [6.58, 1.24, 30.79], [6.63, 5.08, 31.19], [5.77, 3.49, 30.92], [4.12, 1.46, 29.4], [2.01, 1.6, 27.19], [4.31, 3.17, 29.9], [4.18, 4.73, 29.01], [5.62, 6.5, 47.19], [3.54, 5.06, 47.05], [3.14, 1.34, 46.55], [2.59, 7.2, 46.45], [0.78, 5.41, 45.07], [5.01, 7.03, 44.89], [1.69, 6.99, 44.82], [0.76, 0.98, 44.59], [2.49, 6.7, 43.18], [3.4, 1.31, 42.85], [3.36, 5.09, 42.9], [5.84, 7.29, 42.58], [0.79, 1.58, 41.23], [1.74, 6.99, 40.92], [5.06, 6.99, 40.92], [0.78, 4.79, 40.61], [5.85, 6.69, 39.26], [3.43, 5.09, 38.95], [3.37, 1.29, 38.95], [2.48, 7.28, 38.64], [0.79, 5.38, 37.29], [5.12, 6.99, 36.98], [1.68, 6.99, 36.98], [0.78, 0.99, 36.67], [2.47, 6.69, 35.32], [3.43, 1.29, 35.01], [3.37, 5.09, 35.01], [5.85, 7.28, 34.69], [0.71, 1.67, 33.28], [1.52, 7.1, 33.1], [5.02, 6.95, 33.07], [0.93, 4.82, 32.68], [5.83, 6.68, 31.46], [3.23, 5.35, 31.18], [3.26, 1.12, 31.06], [2.1, 7.35, 30.87], [0.85, 5.3, 29.55], [5.46, 0.49, 27.21], [1.42, 7.04, 29.21], [0.46, 0.76, 28.62]], "relaxed_positions_A": [[5.14, 2.94, 6.57], [3.64, 2.23, 7.27], [6.25, 7.58, 7.38], [4.35, 0.4, 7.57], [0.32, 1.21, 8.49], [6.2, 6.06, 8.44], [2.92, 5.31, 9.28], [3.8, 2.48, 9.18], [1.27, 3.25, 10.05], [5.36, 4.21, 10.3], [3.27, 3.94, 10.43], [0.09, 1.89, 10.57], [6.54, 5.65, 10.52], [3.31, 7.56, 10.7], [5.35, 7.08, 10.93], [1.26, 0.44, 11.0], [3.74, 1.36, 11.92], [2.92, 6.15, 11.91], [6.38, 5.25, 12.62], [0.41, 2.4, 12.58], [4.71, 3.31, 13.54], [2.04, 4.29, 13.54], [0.0, 3.8, 13.79], [3.53, 1.9, 13.95], [3.22, 5.7, 13.95], [0.0, 0.0, 14.1], [2.04, 7.11, 14.35], [4.71, 0.49, 14.35], [0.41, 1.41, 15.28], [6.35, 6.19, 15.28], [2.97, 5.21, 15.99], [3.78, 2.39, 15.99], [1.34, 3.31, 16.92], [5.42, 4.29, 16.92], [3.38, 3.8, 17.17], [0.15, 1.9, 17.32], [6.6, 5.7, 17.32], [3.38, 0.0, 17.48], [5.42, 7.11, 17.73], [1.34, 0.49, 17.73], [3.78, 1.41, 18.66], [2.97, 6.19, 18.66], [6.35, 5.21, 19.36], [0.41, 2.39, 19.36], [4.71, 3.31, 20.29], [2.04, 4.29, 20.29], [0.0, 3.8, 20.55], [3.53, 1.9, 20.7], [3.22, 5.7, 20.7], [0.0, 0.0, 20.85], [2.04, 7.11, 21.11], [4.71, 0.49, 21.11], [0.44, 1.42, 21.94], [6.36, 6.23, 22.19], [2.87, 5.22, 22.69], [3.68, 2.47, 22.76], [1.16, 3.44, 23.86], [5.3, 4.43, 23.97], [3.18, 3.86, 23.94], [6.62, 2.04, 24.2], [6.51, 5.85, 24.14], [3.21, 0.07, 24.26], [5.3, 7.21, 24.64], [1.2, 0.69, 24.63], [3.64, 1.24, 25.67], [2.7, 6.13, 25.21], [6.23, 5.8, 26.9], [6.46, 2.3, 26.07], [1.8, 4.07, 27.15], [-0.01, 4.4, 28.04], [3.47, 5.1, 27.19], [2.9, 6.82, 27.82], [2.32, 2.72, 47.17], [0.24, 1.29, 47.04], [6.6, 5.17, 46.53], [6.05, 3.43, 46.43], [4.24, 1.64, 45.05], [1.71, 3.26, 44.87], [5.14, 3.22, 44.81], [4.22, 4.81, 44.57], [5.94, 2.93, 43.16], [0.1, 5.13, 42.83], [6.82, 1.32, 42.89], [2.55, 3.52, 42.57], [4.24, 5.41, 41.22], [5.2, 3.22, 40.91], [1.76, 3.22, 40.91], [4.24, 1.02, 40.6], [2.55, 2.92, 39.25], [0.13, 1.32, 38.93], [6.82, 5.12, 38.93], [5.93, 3.51, 38.62], [4.24, 1.61, 37.27], [1.82, 3.22, 36.96], [5.14, 3.22, 36.96], [4.24, 4.82, 36.65], [5.93, 2.92, 35.3], [0.13, 5.12, 34.99], [6.82, 1.32, 34.99], [2.56, 3.51, 34.68], [4.34, 5.32, 33.4], [5.1, 3.1, 33.05], [1.82, 3.24, 32.98], [4.03, 0.84, 32.77], [2.91, 2.94, 31.36], [6.66, 1.27, 30.72], [6.72, 5.14, 31.16], [5.86, 3.55, 30.9], [4.34, 1.44, 29.49], [1.78, 1.66, 26.87], [4.38, 3.18, 29.92], [4.17, 4.69, 28.96], [5.7, 6.52, 47.17], [3.62, 5.09, 47.04], [3.22, 1.37, 46.53], [2.67, 7.23, 46.43], [0.86, 5.44, 45.05], [5.09, 7.06, 44.87], [1.76, 7.02, 44.81], [0.84, 1.01, 44.57], [2.57, 6.73, 43.16], [3.48, 1.33, 42.83], [3.44, 5.12, 42.89], [5.92, 7.32, 42.57], [0.87, 1.61, 41.22], [1.82, 7.02, 40.91], [5.14, 7.02, 40.91], [0.86, 4.82, 40.6], [5.93, 6.72, 39.25], [3.51, 5.12, 38.93], [3.45, 1.32, 38.93], [2.56, 7.31, 38.62], [0.87, 5.41, 37.27], [5.2, 7.02, 36.96], [1.76, 7.02, 36.96], [0.86, 1.02, 36.65], [2.55, 6.72, 35.3], [3.51, 1.32, 34.99], [3.45, 5.12, 34.99], [5.93, 7.31, 34.68], [0.76, 1.73, 33.24], [1.59, 7.16, 33.07], [5.1, 6.96, 33.06], [1.06, 4.88, 32.63], [5.9, 6.73, 31.44], [3.31, 5.38, 31.17], [3.36, 1.11, 31.07], [2.18, 7.38, 30.81], [0.89, 5.37, 29.48], [5.32, 0.53, 27.37], [1.54, 7.1, 29.13], [0.54, 0.79, 28.52]], "largest_force_eV_per_A": 0.059}, "notes_on_the_results": {"warnings": ["TeO₂'s bare levels, and so the dipole, are those of its partly filled plane, and may be far from a real surface's. So may the line-up, where the crystals hardly bond.", "The joined cell has rearranged, moving an atom of Ca in CaGeN₂ by 2.7 Å, and another search could end elsewhere.", "The crystals have begun to react or mix, and the values include that. These atoms have lost at least half of their shortest bonds to their own crystal, and are bonded to the other: 2 O of TeO₂ (from Te to Ca) and 1 Ca of CaGeN₂ (from N to O)."]}, "run_times": ["structure search with the learned potential PET-MAD and D3 (152 atoms): 795 s on 16 vCPUs (AMD EPYC).", "r²SCAN+rVV10 potentials and edges of a bulk crystal in our DFT code, 2 runs (8 to 12 atoms): 5 s each on 16 vCPUs (AMD EPYC).", "HSE06 band edges of a bulk crystal in our DFT code, 2 runs (8 to 12 atoms): 9 to 10 s each on 16 vCPUs (AMD EPYC, Intel Xeon).", "r²SCAN+rVV10 relaxation of a slab in our DFT code, 5 runs (72 to 152 atoms): 53 to 763 s each on 16 vCPUs (AMD EPYC, Intel Xeon).", "r²SCAN+rVV10 single point of a slab in our DFT code, 5 runs (72 to 152 atoms): 34 to 337 s each on 16 vCPUs (AMD EPYC, Intel Xeon)."]}